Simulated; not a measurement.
{"series": "Adsorption of compounds of Al on hydroxylated monoclinic ZrO₂(-111), with 4.5 bridging OH per nm², beyond DFT", "what_changes": "the ligands", "about": "These values are gathered from the members' own records, and the series may have further members that aren't given here. A pair of members is compared in the methods that have both. The methods disagree on it if two put it in opposite orders, each by more than any stated margin, and it's otherwise too close to tell if one is within that margin. Signs are counted likewise. A percentage is null where the mean size is within the margin. Agreement between methods doesn't show that they're right.", "quantities": [{"quantity": "adsorption energy, in eV", "methods_and_checks": ["Plane-wave PAW DFT, with one adsorbate in a periodic slab's cell. A learned potential proposed the poses, r²SCAN+rVV10 relaxed the best, and the other functionals took its lowest structure, which they relaxed again on metals and left as it was elsewhere, so another form may be lower in them. Each value is for the lowest structure found in which the adsorbate stays whole, counted from the clean slab and the free adsorbate, and is negative for binding. A member that reacted in every start, or in effect in its lowest structure, is missing. Reactions weren't searched for and no barrier was calculated, so a member with no remark on a lower product may be only metastable too. Members can also differ in their cell, as each one's coverage shows, and unlike surfaces in their slab's thickness and in how fully they're ended. The methods beyond DFT are single points on r²SCAN+rVV10's structures. The RPA takes the whole slab and PBEsol's orbitals, and rSE adds renormalised single excitations. A CCSD(T)-corrected value is RPA+rSE's on the slab, or failing that r²SCAN+rVV10's, plus CCSD(T)'s difference from it on a capped cluster."], "members": [{"member": "AlCl3", "note": "0.8 per nm²; Cl bonded to the surface's Zr at 2.70 Å, hydrogen-bonded, with 1 Zr–O bond of the slab opened; counted from the monomer, though its vapour can be largely dimers; in r²SCAN+rVV10 its class is unchecked against measurements; in RPA+rSE its class is unchecked against measurements", "RPA+rSE": -3.42, "RPA": -3.46, "r²SCAN+rVV10": -3.71, "rev-vdW-DF2": -3.27, "RPBE-D3": -3.01, "HSE06-D3": -4.07, "ωB97M-V": -3.81}, {"member": "AlMe2Cl", "note": "0.8 per nm²; Cl bonded to the surface's Zr at 2.74 Å, hydrogen-bonded, with 1 Al–Cl bond much stretched, with 1 Zr–O bond of the slab opened; counted from the monomer, though its vapour can be largely dimers; in r²SCAN+rVV10 its class is unchecked against measurements; its own record has a doubt; in RPA+rSE its class is unchecked against measurements", "RPA+rSE": -2.63, "RPA": -2.5, "r²SCAN+rVV10": -2.84, "rev-vdW-DF2": -2.41, "RPBE-D3": -2.27, "HSE06-D3": -3.07, "ωB97M-V": -2.93}], "agreement": {"margin": 0.05, "all methods": {"on_each_member's_sign": {"agree": 2, "disagree": 0}, "on_each_pair's_order": {"agree": 1, "disagree": 0}}, "RPA against RPA+rSE": {"on_each_member's_sign": {"agree": 2, "disagree": 0}, "on_each_pair's_order": {"agree": 1, "disagree": 0}, "mean_difference": 0.045, "mean_absolute_difference_as_percent_of_the_mean_size": 2.8, "mean_absolute_difference_in_changes_between_members_as_percent_of_their_mean_size": 21.5}, "r²SCAN+rVV10 against RPA+rSE": {"on_each_member's_sign": {"agree": 2, "disagree": 0}, "on_each_pair's_order": {"agree": 1, "disagree": 0}, "mean_difference": -0.25, "mean_absolute_difference_as_percent_of_the_mean_size": 8.3, "mean_absolute_difference_in_changes_between_members_as_percent_of_their_mean_size": 10.1}, "rev-vdW-DF2 against RPA+rSE": {"on_each_member's_sign": {"agree": 2, "disagree": 0}, "on_each_pair's_order": {"agree": 1, "disagree": 0}, "mean_difference": 0.185, "mean_absolute_difference_as_percent_of_the_mean_size": 6.1, "mean_absolute_difference_in_changes_between_members_as_percent_of_their_mean_size": 8.9}, "RPBE-D3 against RPA+rSE": {"on_each_member's_sign": {"agree": 2, "disagree": 0}, "on_each_pair's_order": {"agree": 1, "disagree": 0}, "mean_difference": 0.385, "mean_absolute_difference_as_percent_of_the_mean_size": 12.7, "mean_absolute_difference_in_changes_between_members_as_percent_of_their_mean_size": 6.3}, "HSE06-D3 against RPA+rSE": {"on_each_member's_sign": {"agree": 2, "disagree": 0}, "on_each_pair's_order": {"agree": 1, "disagree": 0}, "mean_difference": -0.545, "mean_absolute_difference_as_percent_of_the_mean_size": 18.0, "mean_absolute_difference_in_changes_between_members_as_percent_of_their_mean_size": 26.6}, "ωB97M-V against RPA+rSE": {"on_each_member's_sign": {"agree": 2, "disagree": 0}, "on_each_pair's_order": {"agree": 1, "disagree": 0}, "mean_difference": -0.345, "mean_absolute_difference_as_percent_of_the_mean_size": 11.4, "mean_absolute_difference_in_changes_between_members_as_percent_of_their_mean_size": 11.4}}}]}